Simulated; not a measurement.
{"formula": "BaSrBi2O6", "space_group": "P2_1", "property": "Seebeck coefficient against doping and temperature", "of": {"carriers": "electrons"}, "method": {"name": "Boltzmann equation at a constant relaxation time, on r²SCAN's bands with spin–orbit coupling", "program": "The DFT code and BoltzTraP2 26.3.1", "known_error": "In our tests on 18 doped crystals with gaps under 1 eV in r²SCAN, it missed 76 measured coefficients by 24 μV/K in the median, and nine in ten by under 100. Our checks add no k-points between the lines that a note describes, so a value can occasionally be off by several times what they show, above all where many bands cross near an edge, as in a supercell."}, "notes": ["The undoped values hang on the gap, and the coefficient above all on the assumption that electrons and holes have the same relaxation time. At 300 K they hold only for a perfect crystal, since a real one's defects can outnumber so few carriers.", "Each mass is that of one parabolic band with as many electrons and the same conductivity or Seebeck coefficient. Those are of the electrons alone, and count the undoped crystal's own among them.", "The values without an axis are for grains of all orientations side by side. In so low a symmetry the axes are the conductivity's principal ones, which are found anew at each doping and temperature.", "While one sign of carrier conducts, the coefficient depends on how the relaxation time changes with energy, and not on its length. The second set of values has scattering in proportion to the density of states, which in doped crystals missed measurements by more, nearly always falling short, and sometimes had the wrong sign.", "Doping only moves the Fermi level in the static crystal's bands, which is crude at 10²¹ per cm³. Phonon drag and polarons are left out, and whether the crystal can be so doped or so heated isn't calculated.", "The remaining notes are on the crystal's structure and ground state.", "With spin–orbit coupling a gap in r²SCAN is usually too narrow, so it needn't be nearer the real one than the gap without."], "caution": "Some of these results are doubtful; see the notes after them.", "structure": {"cell": {"a": 6.044, "b": 6.135, "c": 8.67, "beta": 90.56}, "sites": [["Ba", "2a", 0.2417, 0, 0.0014], ["Sr", "2a", 0.2616, 0.9242, 0.5], ["Bi", "2a", 0.2472, 0.4691, 0.2604], ["Bi", "2a", 0.2482, 0.4681, 0.7407], ["O", "2a", 0.0378, 0.7737, 0.7784], ["O", "2a", 0.0523, 0.7549, 0.2186], ["O", "2a", 0.1491, 0.5071, 0.4962], ["O", "2a", 0.3175, 0.4534, 0.0224], ["O", "2a", 0.4436, 0.193, 0.3128], ["O", "2a", 0.4763, 0.1717, 0.6884]], "relaxed_in": "r²SCAN", "starting_structure": "a guess, made by putting other elements into another crystal's structure, and relaxing or resizing it with learned potentials"}, "values": {"net_doping_per_cm3": [1e+18, 1e+19, 1e+20, 1e+21], "seebeck_coefficient_microvolt_per_K": {"300 K": [-373, -190, -82, -33], "600 K": [-446, -306, -154, -63], "900 K": [-187, -325, -212, -89]}, "seebeck_coefficient_with_scattering_by_density_of_states_microvolt_per_K": {"300 K": [-311, -131, -29, -8], "600 K": [-396, -214, -66, -15], "900 K": [-316, -262, -108, -24]}, "seebeck_coefficient_by_axis_microvolt_per_K": {"best conducting": {"300 K": [-371, -189, -82, -31], "600 K": [-450, -304, -152, -60], "900 K": [-219, -329, -208, -85]}, "second": {"300 K": [-372, -189, -82, -36], "600 K": [-416, -307, -158, -69], "900 K": [-87, -301, -220, -96]}, "third": {"300 K": [-375, -192, -81, -31], "600 K": [-470, -306, -154, -60], "900 K": [-275, -344, -212, -85]}}, "conductivity_over_relaxation_time_1e18_per_ohm_m_s": {"300 K": [0.07, 0.69, 6.5, 52], "600 K": [0.074, 0.66, 6.3, 50], "900 K": [0.37, 0.73, 5.9, 48]}, "conductivity_over_relaxation_time_by_axis_1e18_per_ohm_m_s": {"best conducting": {"300 K": [0.084, 0.83, 7.8, 57], "600 K": [0.089, 0.79, 7.5, 55], "900 K": [0.42, 0.86, 7.0, 53]}, "second": {"300 K": [0.063, 0.62, 5.8, 52], "600 K": [0.069, 0.59, 5.7, 50], "900 K": [0.39, 0.69, 5.5, 48]}, "third": {"300 K": [0.062, 0.62, 5.8, 46], "600 K": [0.066, 0.59, 5.6, 44], "900 K": [0.3, 0.65, 5.3, 42]}}, "undoped_seebeck_coefficient_microvolt_per_K": {"300 K": -374, "600 K": -189, "900 K": -145}, "undoped_seebeck_coefficient_with_scattering_by_density_of_states_microvolt_per_K": {"300 K": -957, "600 K": -476, "900 K": -319}, "undoped_seebeck_coefficient_by_axis_microvolt_per_K": {"best conducting": {"300 K": -406, "600 K": -225, "900 K": -181}, "second": {"300 K": -30, "600 K": -17, "900 K": -34}, "third": {"300 K": -885, "600 K": -386, "900 K": -245}}, "undoped_conductivity_over_relaxation_time_1e18_per_ohm_m_s": {"300 K": 3.6e-05, "600 K": 0.029, "900 K": 0.35}, "undoped_conductivity_over_relaxation_time_by_axis_1e18_per_ohm_m_s": {"best conducting": {"300 K": 4.2e-05, "600 K": 0.033, "900 K": 0.4}, "second": {"300 K": 4.1e-05, "600 K": 0.032, "900 K": 0.38}, "third": {"300 K": 2.5e-05, "600 K": 0.022, "900 K": 0.28}}, "undoped_carriers_of_each_sign_per_cm3": {"300 K": 370000000000000.0, "600 K": 3.1e+17, "900 K": 4e+18}, "fermi_level_above_the_conduction_band_bottom_eV": {"300 K": [-0.04, 0.03, 0.17, 0.46], "600 K": [-0.15, -0.02, 0.14, 0.45], "900 K": [-0.17, -0.1, 0.1, 0.43]}, "conductivity_mass_in_electron_masses": {"300 K": [0.41, 0.41, 0.44, 0.55], "600 K": [0.43, 0.43, 0.45, 0.56], "900 K": [0.46, 0.46, 0.48, 0.59]}, "seebeck_mass_in_electron_masses": {"300 K": [0.39, 0.41, 0.61, 1.1], "600 K": [0.52, 0.54, 0.68, 1.1], "900 K": [0.67, 0.68, 0.77, 1.0]}, "highest_power_factor_over_relaxation_time_1e10_W_per_m_K2_s": {"300 K": 6.1, "600 K": 21, "900 K": 40}, "doping_at_that_power_factor_per_cm3": {"300 K": 6e+20, "600 K": 6e+20, "900 K": 6e+20}, "seebeck_coefficient_at_that_power_factor_microvolt_per_K": {"300 K": -44, "600 K": -82, "900 K": -112}, "with_a_coefficient_of_at_least_100_microvolt_per_K": {"highest_power_factor_over_relaxation_time_1e10_W_per_m_K2_s": {"300 K": 3.7, "600 K": 20}, "doping_at_that_power_factor_per_cm3": {"300 K": 5e+19, "600 K": 3e+20}, "seebeck_coefficient_at_that_power_factor_microvolt_per_K": {"300 K": -101, "600 K": -101}}, "gap_of_these_bands_eV": 0.59}, "ground_state": {"method": "r²SCAN", "program": "dft", "energy_above_hull_meV_per_atom": 4, "magnetic_order": "none"}, "notes_on_the_results": {"notes": ["The undoped crystal's own electrons and holes change the coefficient by 10 μV/K or more up to 10¹⁸ per cm³ at 600 K and up to 10¹⁹ at 900 K, and the second set's often at heavier doping and lower temperature too. Those values hang on the gap, and on giving electrons and holes the same relaxation time. r²SCAN usually makes a gap too narrow. HSE06 gives these bands a gap of 1.01 eV.", "The bands have a gap of 0.59 eV, against a gap of 0.72 eV without spin–orbit coupling.", "Within 0.3 eV of their bottom, the conduction bands have minima at a point near k = (0.47, 0, −0.48) (2 valleys, in one spin–orbit branch), at a point near k = (0.48, 0, −0.46) (one valley, in one spin–orbit branch, 0.11 eV higher) and at the zone-boundary point k = (0, 0.5, 0.5) (one valley, 0.23 eV higher). Here k is in the reciprocal axes of the conventional cell. Valleys with a barrier of under 15 meV between them count as one. Where the coupling parts the spins, a valley that is named for a point may lie beside it. Where two bands cross, the interpolation can make the crossing look like a valley.", "The sums count the calculated bands' states within 1.2 eV of the band edges, with BoltzTraP2's limit on the Fermi function's argument (fd._FD_XMAX) set to 60. For the second set, our script finds the mean squared velocity at each energy in bins of 0.005 meV, on up to eight randomly shifted k-meshes.", "BoltzTraP2 interpolated the bands from 1,154 k-points that symmetry leaves distinct, and misses further points near the edges by about 2 meV. The crystal's lattice planes lie up to 8.7 Å apart, so each k-point near a band edge was put on a line of 12 across the zone, at right angles to those planes. As a check, the sums were repeated with lines of half as many, and with a Fourier series that is smoother from one line to the next, each time with other random shifts. That changes the given tables of Seebeck coefficients and conductivities by 3% or less, with a coefficient's size taken as at least 86 μV/K and at most 500.", "The highest power factor is sought among the dopings of 10¹⁷ to 10²¹ per cm³ that give the coefficient the carriers' own sign, and leave the Fermi level within 0.5 eV of the gap. At 300 and 600 K its coefficient is under 100 μV/K in size, so the carriers' own conduction of heat would leave a poor thermoelectric.", "The remaining notes are on the crystal's structure and ground state.", "At its size, the gap in r²SCAN is typically 20 to 40% too narrow, by our tests, and can be under half the real one."]}, "run_times": {"this_property": ["r²SCAN+SOC single point with band energies, 6 runs (20 atoms, 60 k-points): from 61 s (bands at 12 k-points) to 2.9 min (bands at 122 k-points) on 16 vCPUs (Intel Xeon), summing to 13 min.", "r²SCAN+SOC single point with band energies, 3 runs (20 atoms, 60 k-points): from 4.1 min (bands at 217 k-points) to 4.8 min (bands at 216 k-points) on 16 vCPUs (Intel Xeon), summing to 13 min.", "BoltzTraP2, band interpolation and Boltzmann transport, 3 runs (20 atoms, 8 bands): from 18 s to 40 s (both of those: 1,154 irreducible k-points) on 4 vCPUs (AMD EPYC), summing to 82 s.", "BoltzTraP2, band interpolation and search for valleys (20 atoms, 8 bands, 511 irreducible k-points): 11 s on 4 vCPUs (AMD EPYC).", "Together these used 7.0 vCPU-hours."]}}